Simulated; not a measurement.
{"formula": "Ba4Pd3NbO12", "space_group": "R-3m", "property": "band gap", "method": {"name": "HSE06, without phonons or spin–orbit coupling", "program": "The DFT code, with its own PAW data", "known_error": "We have no test on such magnets, and in our tests on 44 magnetic insulators of 3d metals HSE06 missed the measured gap by 0.7 eV on average."}, "notes": ["The remaining notes are on the crystal's structure and ground state.", "Without a U, r²SCAN can turn an insulating oxide or halide with moments into a metal.", "r²SCAN can give a metal moments that are too large, or that the real one lacks, and can choose the wrong order."], "caution": "Some of these results are doubtful; see the notes after them.", "structure": {"cell": {"a": 5.772, "c": 29.357}, "sites": [["Ba", "6c", 0, 0, 0.2135], ["Ba", "6c", 0, 0, 0.3725], ["Pd", "3a", 0, 0, 0], ["Pd", "6c", 0, 0, 0.0903], ["Nb", "3b", 0, 0, 0.5], ["O", "18h", 0.1542, 0.8458, 0.956], ["O", "18h", 0.162, 0.838, 0.5385]], "relaxed_in": "r²SCAN", "starting_structure": "a guess, made by putting other elements into another crystal's structure, and relaxing or resizing it with learned potentials"}, "values": {"band_gap_eV": 0.37, "gap_type": null, "least_direct_gap_eV": null, "sizes_of_the_largest_moments_within_atomic_spheres_μB": {"Pd": 0.51, "O": 0.1}}, "ground_state": {"method": "r²SCAN", "program": "dft", "energy_above_hull_meV_per_atom": 25, "band_gap_eV": 0.0, "magnetic_order": "ferromagnetic", "kind_of_order_is_decided_in_this_method": false}, "notes_on_the_results": {"notes": ["By itself the majority spin has a gap of 0.37 eV, and the minority spin one of 2.64.", "The band edges were sought over the whole zone, but the least direct gap wasn't.", "HSE06's state is the lowest that the DFT code found in a search among other orbitals, spin states and valences, in the ground state's cell and magnetic order.", "It lies 3.1 meV per atom below the state that HSE06 reaches without a search, which has no gap.", "Atoms of Pd whose moments are alike in size in r²SCAN, at about 0.29 μB, have from 0.13 to 0.51 μB in it.", "Its electrons have less symmetry than the structure, which wasn't relaxed in that state.", "A distortion would probably widen the gap.", "The search can miss a lower state, and doesn't try orders of the charges or orbitals that need a larger cell.", "The gap is from a k-mesh of 64 points, and changes by under 1% on one of 242.", "HSE06 can hold up moments and open a false gap in a compound of a 4d or 5d metal that is really a metal, as many ruthenates and molybdates are.", "The remaining notes are on the crystal's structure and ground state.", "The magnetic order is undecided, since the lowest states are too close to rank with confidence.", "The Pd ions lie on a symmetry axis and, by a rough count from the net moment, may have their d level partly filled, and no run started from a Jahn–Teller distortion that alternates from ion to ion. So r²SCAN could have missed a gap that needs such a distortion, or an order of the orbitals or charges.", "The ground state's Fermi level lies about 0.2 eV above a gap of about 1.3 eV, with 1 electron between them for every 20 atoms."]}, "run_times": {"this_property": ["HSE06 single point (20 atoms, 64 k-points, spin-polarised): 85 s on 16 vCPUs (Intel Xeon).", "HSE06 search for a lower state of the electrons (20 atoms, 64 k-points, spin-polarised): 33 min on 16 vCPUs (Intel Xeon).", "HSE06 single point with a search for the band edges (20 atoms, 64 k-points, spin-polarised): 4.3 min on 16 vCPUs (Intel Xeon).", "HSE06 single point with a search for the band edges, on a denser k-mesh (20 atoms, 242 k-points, spin-polarised): 13 min on 16 vCPUs (Intel Xeon).", "Together these used 14 vCPU-hours."]}}